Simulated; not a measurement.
{"property": "segregation of a dopant, solute or vacancy to a planar fault", "host": "SiC", "host_structure": "4H", "fault": "quadruple Shockley stacking fault (4,4) on (0 0 0 1)", "guest": "interstitial He, neutral", "series": ["Interstitials at the quadruple Shockley stacking fault (4,4) on (0 0 0 1) in 4H-SiC"], "definition": "A segregation energy is that of the cell with the guest at a site, less that with it at the reference, 15.0 Å from the fault's middle. A negative one means that the fault binds the guest. The fault's numbers are Zhdanov's, counted towards the Si face. The record is for this charge alone, which needn't be the stable one.", "method": "r²SCAN in VASP 6.6.1, with plane waves and PAW, in a fixed periodic cell of 288 sites, in which the faults lie 30 Å apart and the guest 10.7 Å from its images. The learned potential PET-MAD, which knows no charge, relaxed 37 starts, in the empty spheres and bonds near the fault and far from it. r²SCAN relaxed every atom from 8 starts, among them the potential's lowest forms, shaken and without symmetry. It took the PAW files C, Si and He, and our own optimiser moved the atoms. Any Bader charges are critic2's, on VASP's grid, and any moments are within the PAW spheres. The plane waves had a cutoff of 520 eV, with Gaussian smearing of 0.01 eV, and energies are taken to zero width. The k-mesh was 2×2×1, shifted off Γ. Each final structure was run with and without spin, unless it had closed shells and a gap of over 0.4 eV, and the lower state kept. HSE06 and PBEsol repeated the main sites as single points on r²SCAN's structures, at 520 and 520 eV. The structures were scaled by 1.001 for PBEsol, which brings the pure host to that functional's own volume. HSE06 began from r²SCAN's spin, at the one k-point (¼, ¼, ¼) and with a coarser grid for the orbitals, and its energies add r²SCAN's change from those to its own mesh and grid. There is no spin–orbit coupling, and no vibration or temperature. Neighbours are listed out to 2.30 Å, or to 1.22 times the nearest one's distance if that is more. The clean fault's and the perfect crystal's values are from smaller cells, with their own meshes and cutoffs.", "known_errors": "No segregation energy has been checked against a measurement. Wider or longer cells moved ten guests' energies by 0.003 eV (3%) on average, and at most by 0.019. A search with about three times the starts, and harder shakes, changed one of 32 cases drawn at random by over 0.01 eV: an interstitial H, by 0.08. None of those guests had a lone pair. Any checks and tests that are quoted were made in another program, our DFT code, on like cells. On 33 cases in semiconductors, the two programs' segregation energies differed on average by 0.005 eV (2%) in r²SCAN and 0.004 (2%) in HSE06, and at most by 0.04 of 1.5 eV.", "segregation_energy_on_the_lowest_site_found_near_the_fault's_middle_eV": {"r2SCAN": -0.004, "HSE06": -0.004, "PBEsol": -0.004}, "agreement": "Every method is within 0.01 of zero.", "sites": [{"height_ang": -0.11, "segregation_energy_eV": {"r2SCAN": -0.004, "HSE06": -0.004, "PBEsol": -0.004}, "r2SCAN": {"neighbours_ang": "3 Si at 2.010, 3 C at 2.095, 3 C at 2.312", "bader_charge_e": -0.1, "gap_on_a_mesh_that_misses_the_band_edges_eV": 2.51}}, {"height_ang": -2.83, "segregation_energy_eV": {"r2SCAN": 0.577}, "r2SCAN": {"neighbours_ang": "3 Si at 1.942, 1 Si at 1.947, 6 C at 2.193", "bader_charge_e": -0.1, "gap_on_a_mesh_that_misses_the_band_edges_eV": 2.51}}, {"height_ang": 12.27, "segregation_energy_eV": {"r2SCAN": 0.595}, "r2SCAN": {"neighbours_ang": "4 Si at 1.943, 5 C at 2.192, 1 C at 2.195", "bader_charge_e": -0.1, "gap_on_a_mesh_that_misses_the_band_edges_eV": 2.51}}, {"height_ang": 14.99, "role": "the reference", "stands_at_eV": 0.0, "r2SCAN": {"neighbours_ang": "3 Si at 2.011, 3 C at 2.094, 3 C at 2.313", "bader_charge_e": -0.1, "gap_on_a_mesh_that_misses_the_band_edges_eV": 2.51}}], "relaxation_volume_at_the_reference_from_the_cell's_pressure_r2SCAN_ang3": 3.4, "clean_fault_r2SCAN": {"energy_mJ_per_m2": -4.2, "expansion_along_the_normal_ang": -0.015, "volume_for_each_site_ang3": 10.31}, "perfect_crystal_r2SCAN": {"space_group": "P6_3mc (186)", "unstrained_cell_to_which_the_indices_refer": {"a_ang": 3.076, "b_ang": 3.076, "c_ang": 10.071, "alpha": 90.0, "beta": 90.0, "gamma": 120.0}, "bulk_modulus_at_fixed_shape_and_sites_GPa": 228, "unstrained_gap_on_its_own_denser_mesh_eV": 2.61}, "structures_r2SCAN": {"about": "The atoms are those nearest the guest, in Å from it, with z along the fault's normal.", "cell_ang": [[9.228, -5.328, 0.0], [0.0, 10.655, 0.0], [0.0, 0.0, 30.199]], "at_a_height_of_-0.11_ang": ["He 0.000 0.000 0.000", "Si -1.576 -0.911 -0.853", "Si 0.000 1.820 -0.853", "Si 1.576 -0.911 -0.853", "C -1.563 -0.903 1.064", "C 1.563 -0.903 1.064", "C 0.000 1.805 1.064", "C -1.544 0.891 -1.472", "C 1.544 0.891 -1.472", "C 0.000 -1.783 -1.472", "Si 1.549 0.894 1.688", "Si 0.000 -1.789 1.688", "Si -1.549 0.894 1.688"], "at_the_reference": ["He 0.000 0.000 0.000", "Si -0.001 1.820 -0.855", "Si 1.576 -0.910 -0.855", "Si -1.577 -0.911 -0.855", "C 0.000 1.805 1.062", "C 1.563 -0.903 1.062", "C -1.564 -0.903 1.062", "C 1.543 0.891 -1.474", "C -1.544 0.891 -1.474", "C 0.000 -1.783 -1.474", "Si 1.548 0.894 1.686", "Si -1.549 0.894 1.686", "Si 0.000 -1.789 1.686"]}, "run_times": ["r²SCAN relaxation of the perfect crystal, in VASP (8 atoms): 614 s on 16 vCPUs (AMD EPYC).", "r²SCAN relaxation of a fault, with single points of it and of the perfect crystal, in VASP (24 atoms): 314 s on 32 vCPUs (AMD EPYC).", "a search of a guest's sites and forms on the learned potential PET-MAD (288 atoms): 223 s on 16 vCPUs (Intel Xeon).", "r²SCAN runs of the wide cell without a guest, in VASP, 2 runs (288 atoms): 927 to 7,071 s each on 32 vCPUs (AMD EPYC).", "r²SCAN relaxation and single point of a guest at one site, in VASP, 8 runs (289 atoms): 3,673 to 6,897 s each on 32 vCPUs (AMD EPYC).", "HSE06 single points on r²SCAN's structures, in VASP, 2 runs (289 atoms): 2,655 to 2,788 s each on 32 vCPUs (AMD EPYC, Intel Xeon).", "PBEsol search for the perfect crystal's volume, in VASP (8 atoms): 41 s on 16 vCPUs (AMD EPYC).", "PBEsol single points on r²SCAN's structures, in VASP, 2 runs (289 atoms): 418 to 493 s each on 32 vCPUs (AMD EPYC)."]}